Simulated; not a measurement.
{"formula": "Y2RhSbO7", "space_group": "Imma", "property": "effective masses", "method": {"name": "r²SCAN without spin–orbit coupling or phonons, as the bare bands' conductivity masses, averaged over each edge's carriers at 300 K", "program": "The DFT code and BoltzTraP2 26.3.1", "known_error": "We have no test on the edges of a gap that may lie between d levels, whose masses depend strongly on the functional."}, "notes": ["A carrier's mass is the harmonic mean over directions.", "The distance to the next band is the least at one k-point, among the states within 0.1 eV of the edge.", "Coordinates of k are in the reciprocal axes of the conventional cell.", "The remaining notes are on the crystal's structure and ground state.", "In our tests on compounds of Rh, Ir, Pd, Pt or Au with oxygen or a halogen, the gap in r²SCAN was typically 30 to 50% narrower than HSE06's, which may itself be too wide."], "caution": "Some of these results are doubtful; see the notes after them.", "structure": {"cell": {"a": 7.197, "b": 7.319, "c": 10.195}, "sites": [["Y", "4a", 0, 0, 0], ["Y", "4c", 0.25, 0.25, 0.25], ["Rh", "4d", 0.25, 0.25, 0.75], ["Sb", "4b", 0, 0, 0.5], ["O", "4e", 0, 0.25, 0.1286], ["O", "4e", 0, 0.25, 0.4232], ["O", "4e", 0, 0.25, 0.8486], ["O", "16j", 0.2056, 0.0332, 0.6261]], "relaxed_in": "r²SCAN", "starting_structure": "a guess, made by putting other elements into another crystal's structure, and relaxing or resizing it with learned potentials"}, "values": {"electron_mass_mₑ": 0.83, "electron_masses_by_direction_mₑ": {"along b": 0.63, "along c": 0.72, "along a": 1.5}, "electron_density_of_states_mass_mₑ": 0.84, "effective_density_of_conduction_states_at_300_K_per_cm3": 1.9e+19, "conduction_bottom_at": "Γ", "distance_to_the_next_conduction_band_eV": 0.32, "hole_mass_mₑ": 1.7, "hole_masses_by_direction_mₑ": {"along a": 1.2, "along c": 1.8, "along b": 2.7}, "hole_density_of_states_mass_mₑ": 1.7, "effective_density_of_valence_states_at_300_K_per_cm3": 5.7e+19, "valence_top_at": "zone-boundary point k = (0, 0, 1)", "distance_to_the_next_valence_band_eV": 0.64}, "ground_state": {"method": "r²SCAN", "program": "dft", "energy_above_hull_meV_per_atom": 0, "magnetic_order": "none"}, "notes_on_the_results": {"notes": ["The gap of these bands, 1.36 eV, is well under HSE06's with spin–orbit coupling, 2.75, but HSE06 can overstate the gaps of such compounds, so either may be the nearer."]}, "run_times": {"this_property": ["r²SCAN single point with band energies, 5 runs (22 atoms, 48 k-points): from 10 s (bands at 38 k-points) to 37 s (bands at 320 k-points) on 16 vCPUs (AMD EPYC), summing to 2.0 min.", "BoltzTraP2, band interpolation and Boltzmann transport (22 atoms, 3 bands, 399 irreducible k-points): 4 s on 4 vCPUs (AMD EPYC).", "Together these used 33 vCPU-minutes."]}}